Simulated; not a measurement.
{"material": "P6/mmm AlB₂(0001) on I-42m Zr₃GeO₈(001)", "family": "metals on semiconductors and insulators", "design": {"substrate": "Zr3GeO8", "film": "AlB2", "fit": 1}, "method": "One abrupt interface between two stoichiometric slabs in vacuum, at 0 K, with the film strained to the substrate. Indices are on the axes of each space group's standard setting. Each crystal was relaxed beforehand in r²SCAN+rVV10 in VASP. The learned potential PET-MAD ranked its faces and endings, and with D3 chose the arrangement, and but for magnetic metals and some other magnets set the film's thinning and inner displacements and each slab's far face, which DFT holds as they are. r²SCAN+rVV10 in our DFT code (PAW, 480 eV, dipole correction) relaxed up to 6 Å on each side of the interface, and the same atoms of each slab alone, for up to three pairs of endings. The values are those of the pair with the highest work of separation less the cost of its two cuts, which is the potential's less what the bare slabs gain in DFT. Band edges are those of the unstrained bulk crystals in HSE06, plus any spin–orbit shift from r²SCAN in VASP, lined up by the atoms' potentials in each slab's middle, and followed to the interface along any field there.", "check_against_measurements": {"summary": "The barriers were compared with published measurements on 249 pairs, whatever face was measured and with a pair's two barriers related by its measured gap, and were 0.45 eV off for electrons and 0.53 for holes (root mean square), with the largest misses on wide gaps. Their differences between two substrates under one metal beat predicting none, though for electrons only narrowly without the gaps of over 5 eV, but those between two metals on one substrate didn't: they were 0.44 eV off against 0.38, though 70% of those measured at 0.2 eV or more had the right sign. The works were compared with those of 62 pairs, mostly from liquid drops on ceramics or glass and then raised by 28% (the median by which the solid metals' calculated surface energies exceed their liquids' measured surface tensions), and were 0.76 J/m² too high on average, most of all on nitrides, SiC and diamond, and their differences were worse than predicting none (1.04 against 0.54 J/m²). The dipole is unchecked. Where two metals' barriers were calculated to differ by 0.65 eV or more, the measured difference was typically a third of that, so a ranking of metals is the calculation's, and may not hold in real contacts. The 25 electron barriers that were calculated at 0.6 eV or less, with 1.5 eV or more for holes, were 0.5 eV too low on average. About a fifth of the library was added after this comparison: most of its magnets, ordered alloys and semimetals, every crystal of over 24 atoms, and those with Pr, Nd or a noble gas. Eleven electron barriers with those metals, seven of them Cr's, were then 0.77 eV off, or 0.43 without Cr on BN, which was 2.2 eV too low. Three more were stopped unfinished.", "properties": {"electron barrier": {"bar": "missed, with an error in a change of substrate of 0.63 eV, against a bar of 0.40 and 1.31 for predicting no change", "least_change_taken_as_resolved": "0.65 eV"}, "hole barrier": {"bar": "missed, with an error in a change of substrate of 0.80 eV, against a bar of 0.40 and 1.71 for predicting no change", "least_change_taken_as_resolved": "0.8 eV"}}, "failed": {"a barrier's change between two metals on one substrate": "an error of 0.44 eV, against a bar of 0.40 and 0.38 for predicting no change", "work of separation": "an error in a change of 1.04 J/m², against a bar of 0.45 and 0.54 for predicting no change"}}, "known_limit": "Against measurements of liquid metals on crystals with a gap, this method's works of separation did worse than predicting no change. They are those of ideal, clean faces, and can be many times the measured ones, above all on diamond, SiC and nitrides. Our DFT code often warns that a k-mesh, which is shifted off Γ, lacks the crystal's symmetry. For 107 bulk crystals with that warning, the HSE06 gaps were within 0.1 eV of VASP's. Its effect on the slabs is untested.", "warnings": ["Nothing tests how far the two crystals would react in time, or whether this interface could be grown. Other faces, endings or oxygen contents can give very different values."], "caution": "Some of these results are doubtful; see the notes after them.", "substrate": {"formula": "Zr3GeO8", "space_group": "I-42m", "lattice_lengths_A": [5.009, 5.009, 10.454], "face": "(001)", "cells_in_the_ending": 1, "outer_planes_before_relaxing": "O₂, ZrGe at 0.9 Å, O₂ at 1.9 Å, O₂ at 2.6 Å", "on_the_relaxed_bare_face": "each element's outermost atom lies at a depth of 0.0 Å for O, 0.7 Å for Ge and 0.9 Å for Zr", "hse06_gap_eV": 5.72, "r2scan_rvv10_gap_without_spin_orbit_coupling_eV": 4.58, "spin_orbit_coupling_included": true, "bare_ionisation_energy_eV": 8.66, "bare_electron_affinity_eV": 2.94}, "film": {"formula": "AlB2", "space_group": "P6/mmm", "lattice_lengths_A": [2.988, 2.988, 3.265], "face": "(0001)", "cells_in_the_ending": 1, "outer_planes_before_relaxing": "Al, B₂ at 1.6 Å", "on_the_relaxed_bare_face": "each element's outermost atom lies at a depth of 0.0 Å for Al and 1.7 Å for B", "note": "The lattice lengths are the unstrained crystal's, and the bare levels the strained film's.", "bare_work_function_eV": 4.5}, "fit": "10 cells of AlB₂(0001) on 3 of Zr₃GeO₈(001), with [1-100] along [100], in 75.3 Å² and 264 atoms; the film is strained by +0.6% and −3.2% in the plane and +0.4% along its normal", "values": {"electron_barrier_eV": 1.23, "hole_barrier_eV": 4.49, "work_of_separation_J_per_m2": 1.28, "shortest_distance_across_A": 1.76, "interface_dipole_eV": 0.33}, "standard_errors": {}, "definitions": {"electron_barrier_eV": "The substrate's conduction edge less the Fermi level.", "hole_barrier_eV": "The Fermi level less the substrate's valence edge.", "work_of_separation_J_per_m2": "The energy to part the interface into two relaxed slabs, with the film still strained.", "shortest_distance_across_A": "The shortest distance between an atom of the substrate and one of the film.", "interface_dipole_eV": "How far joining raises the film's levels against the substrate's, from where a common vacuum level puts them."}, "search": ["the learned potential PET-MAD, with D3's dispersion, relaxed 32 placings of 4 pairs of endings, and has a work of separation of 2.10 J/m² for this one", "Zr₃GeO₈ ends, before relaxing and in one cell of its face, in O₂, ZrGe at 0.9 Å, O₂ at 1.9 Å, O₂ at 2.6 Å", "AlB₂ ends, before relaxing and in one cell of its face, in Al, B₂ at 1.6 Å"], "other_endings": ["in the same DFT with Zr₃GeO₈ ending in O₂, Zr₂ at 1.0 Å, O₂ at 1.9 Å, O₂ at 2.6 Å, which ranks 0.27 J/m² behind: electron barrier 0.72 eV, hole barrier 4.99 eV, dipole +0.67 eV and work of separation 1.01 J/m², with a bare ionisation energy of 8.82 eV for Zr₃GeO₈ and Al–O nearest across (its joined cell's furthest atom, of O, moved 0.55 Å)", "in the same DFT with Zr₃GeO₈ ending in O₂, Zr₂ at 1.0 Å, O₂ at 1.9 Å, O₂ at 2.6 Å and AlB₂ ending in B₂, Al at 1.6 Å, which ranks 0.73 J/m² behind: electron barrier 1.54 eV, hole barrier 4.18 eV, dipole +1.48 eV and work of separation 0.55 J/m², with a bare ionisation energy of 8.82 eV for Zr₃GeO₈, a bare work function of 6.12 eV for AlB₂ and B–O nearest across (its joined cell's furthest atom, of O, moved 1.22 Å; less sure, for a rearranged joined cell)"], "bonding": "shortest distance across 1.76 Å (Al–O, the film's atom first); contacts within 1.17 times their covalent radii and 0.7 Å of both atoms' shortest: Al–O 8.0 per nm² at 1.76–1.83 Å, Al–Ge 2.7 per nm² at 2.66–2.71 Å, Al–Zr 5.3 per nm² at 3.01–3.34 Å", "structure": {"cell_A": [[5.009, 0.0, 0.0], [0.0, 15.027, 0.0], [0.0, 0.0, 48.0]], "symbols": "O O Zr Zr O O O O Zr Ge O O O O Zr Zr O O O O Zr Ge O O O O Zr Zr O O O O Zr Ge O O O O Zr Zr O O O O Zr Ge O O O O Zr Zr O O O O Zr Ge O O O O Zr Zr O O O O Zr Ge O O O O Zr Zr O O O O Zr Ge O O O O Zr Zr O O O O Zr Ge O O O O Zr Zr O O O O Zr Ge O O O O Zr Zr O O O O Zr Ge O O O O Zr Zr O O O O Zr Ge O O O O Zr Zr O O O O Zr Ge O O B B Al B B Al B B Al B B Al B B Al B B Al B B Al B B Al B B Al B B Al B B Al B B Al B B Al B B Al B B Al B B Al B B Al B B Al B B Al B B Al B B Al B B Al B B Al B B Al B B Al B B Al B B Al B B Al B B Al B B Al B B Al B B Al B B Al B B Al B B Al B B Al B B Al B B Al B B Al B B Al", "substrate_atoms": 144, "positions_from_the_learned_potential_A": [[1.16, 1.18, 7.42], [3.84, 3.85, 7.42], [5.0, 2.51, 8.38], [2.5, 0.01, 8.38], [3.5, 1.51, 9.27], [1.5, 3.51, 9.27], [1.07, 1.08, 10.1], [3.94, 3.93, 10.1], [2.5, 2.51, 10.98], [5.01, 0.0, 11.01], [1.08, 3.93, 11.92], [3.93, 1.08, 11.92], [3.49, 3.49, 12.66], [1.52, 1.52, 12.66], [2.5, 0.0, 13.61], [0.0, 2.5, 13.61], [0.99, 4.02, 14.56], [4.02, 0.99, 14.56], [3.57, 3.57, 15.29], [1.44, 1.44, 15.29], [0.0, 0.0, 16.23], [2.5, 2.5, 16.23], [3.57, 1.44, 17.16], [1.44, 3.57, 17.16], [0.99, 0.99, 17.89], [4.02, 4.02, 17.89], [0.0, 2.5, 18.84], [2.5, 0.0, 18.84], [3.49, 1.52, 19.79], [1.52, 3.49, 19.79], [1.07, 1.07, 20.52], [3.94, 3.94, 20.52], [2.5, 2.5, 21.45], [0.0, 0.0, 21.45], [1.05, 3.95, 22.44], [3.96, 1.07, 22.43], [3.46, 3.48, 23.16], [1.51, 1.51, 23.12], [2.41, 14.98, 24.04], [4.99, 2.46, 24.03], [0.98, 3.99, 25.07], [3.77, 1.11, 25.05], [3.52, 3.69, 25.87], [1.19, 1.46, 25.74], [4.79, 0.01, 26.63], [2.38, 2.5, 26.51], [3.33, 1.44, 27.58], [1.32, 3.42, 27.64], [1.16, 6.19, 7.42], [3.84, 8.86, 7.42], [5.0, 7.52, 8.38], [2.5, 5.02, 8.38], [3.5, 6.52, 9.27], [1.5, 8.52, 9.27], [1.07, 6.09, 10.1], [3.94, 8.94, 10.1], [2.5, 7.51, 10.98], [5.01, 5.01, 11.01], [1.08, 8.94, 11.92], [3.93, 6.09, 11.92], [3.49, 8.5, 12.66], [1.52, 6.53, 12.66], [2.5, 5.01, 13.61], [0.0, 7.51, 13.61], [0.99, 9.03, 14.56], [4.02, 5.99, 14.56], [3.57, 8.58, 15.29], [1.44, 6.44, 15.29], [0.0, 5.01, 16.23], [2.5, 7.51, 16.23], [3.57, 6.44, 17.16], [1.44, 8.58, 17.16], [0.99, 5.99, 17.89], [4.02, 9.03, 17.89], [0.0, 7.51, 18.84], [2.5, 5.01, 18.84], [3.49, 6.53, 19.79], [1.52, 8.5, 19.79], [1.07, 6.08, 20.52], [3.94, 8.95, 20.52], [2.5, 7.51, 21.45], [0.0, 5.01, 21.45], [1.05, 8.95, 22.43], [3.96, 6.07, 22.44], [3.5, 8.5, 23.12], [1.54, 6.54, 23.16], [2.49, 5.0, 24.07], [0.02, 7.55, 24.04], [1.23, 8.93, 25.06], [3.96, 6.07, 25.08], [3.8, 8.59, 25.75], [1.41, 6.38, 25.87], [4.98, 5.03, 26.65], [2.59, 7.55, 26.49], [3.62, 6.61, 27.64], [1.66, 8.62, 27.58], [1.16, 11.19, 7.42], [3.84, 13.87, 7.42], [5.0, 12.53, 8.38], [2.5, 10.03, 8.38], [3.5, 11.53, 9.27], [1.5, 13.53, 9.27], [1.07, 11.09, 10.1], [3.94, 13.95, 10.1], [2.5, 12.52, 10.98], [5.01, 10.02, 11.01], [1.08, 13.95, 11.92], [3.93, 11.1, 11.92], [3.49, 13.51, 12.66], [1.52, 11.54, 12.66], [2.5, 10.02, 13.61], [0.0, 12.52, 13.61], [0.99, 14.04, 14.56], [4.02, 11.0, 14.56], [3.57, 13.59, 15.29], [1.44, 11.45, 15.29], [0.0, 10.02, 16.23], [2.5, 12.52, 16.23], [3.57, 11.45, 17.16], [1.44, 13.59, 17.16], [0.99, 11.0, 17.89], [4.02, 14.04, 17.89], [0.0, 12.52, 18.84], [2.5, 10.02, 18.84], [3.49, 11.54, 19.79], [1.52, 13.51, 19.79], [1.07, 11.09, 20.52], [3.94, 13.96, 20.52], [2.5, 12.52, 21.45], [0.0, 10.02, 21.45], [1.06, 13.96, 22.41], [3.94, 11.08, 22.41], [3.47, 13.5, 23.17], [1.53, 11.55, 23.17], [2.6, 10.07, 24.04], [0.01, 12.53, 24.08], [0.86, 14.1, 25.02], [4.13, 10.98, 25.02], [3.51, 13.54, 25.95], [1.47, 11.54, 25.95], [0.2, 10.03, 26.63], [2.49, 12.54, 27.15], [3.61, 10.91, 27.63], [1.38, 14.17, 27.62], [0.4, 4.25, 40.58], [4.58, 5.76, 40.58], [3.74, 4.25, 39.07], [0.39, 4.25, 37.33], [4.58, 5.75, 37.33], [3.73, 4.25, 35.73], [0.39, 4.25, 34.09], [4.57, 5.75, 34.09], [3.73, 4.26, 32.46], [0.4, 4.24, 30.85], [4.58, 5.76, 30.85], [3.77, 4.28, 29.29], [0.4, 7.26, 40.58], [4.58, 8.76, 40.58], [3.74, 7.26, 39.07], [0.39, 7.25, 37.33], [4.58, 8.76, 37.33], [3.73, 7.25, 35.73], [0.39, 7.26, 34.09], [4.57, 8.76, 34.09], [3.73, 7.25, 32.47], [0.41, 7.28, 30.79], [4.59, 8.77, 31.01], [3.84, 7.37, 29.26], [2.9, 5.76, 40.58], [2.07, 7.26, 40.58], [1.23, 5.75, 39.07], [2.9, 5.75, 37.33], [2.07, 7.25, 37.33], [1.23, 5.75, 35.73], [2.89, 5.75, 34.09], [2.07, 7.26, 34.09], [1.23, 5.75, 32.46], [2.9, 5.76, 30.8], [2.1, 7.27, 30.76], [1.2, 5.75, 29.29], [0.4, 10.26, 40.58], [4.58, 11.77, 40.58], [3.74, 10.26, 39.07], [0.39, 10.26, 37.33], [4.58, 11.76, 37.33], [3.73, 10.26, 35.73], [0.39, 10.26, 34.09], [4.57, 11.76, 34.09], [3.72, 10.27, 32.48], [0.4, 10.27, 30.93], [4.57, 11.76, 30.81], [3.86, 10.19, 29.24], [2.9, 8.76, 40.58], [2.07, 10.26, 40.58], [1.23, 8.76, 39.07], [2.9, 8.76, 37.33], [2.07, 10.26, 37.33], [1.23, 8.76, 35.73], [2.89, 8.76, 34.09], [2.07, 10.26, 34.09], [1.24, 8.75, 32.49], [2.91, 8.76, 30.77], [2.09, 10.25, 30.77], [1.09, 8.82, 29.25], [0.4, 13.27, 40.58], [4.58, 14.77, 40.58], [3.74, 13.27, 39.07], [0.39, 13.27, 37.33], [4.58, 14.77, 37.33], [3.73, 13.26, 35.73], [0.39, 13.27, 34.09], [4.57, 14.77, 34.09], [3.73, 13.26, 32.46], [0.4, 13.27, 30.81], [4.57, 14.77, 30.94], [3.77, 13.35, 29.3], [2.9, 11.77, 40.58], [2.07, 13.27, 40.58], [1.23, 11.77, 39.07], [2.9, 11.76, 37.33], [2.07, 13.26, 37.33], [1.23, 11.76, 35.73], [2.89, 11.76, 34.09], [2.07, 13.27, 34.09], [1.23, 11.77, 32.46], [2.89, 11.76, 30.81], [2.08, 13.28, 30.81], [1.21, 11.7, 29.3], [0.4, 1.25, 40.58], [4.58, 2.75, 40.58], [3.74, 1.25, 39.07], [0.39, 1.24, 37.33], [4.58, 2.75, 37.33], [3.73, 1.24, 35.73], [0.39, 1.24, 34.09], [4.57, 2.75, 34.09], [3.71, 1.25, 32.48], [0.39, 1.24, 31.02], [4.57, 2.73, 30.79], [3.88, 1.19, 29.25], [2.9, 14.77, 40.58], [2.07, 1.25, 40.58], [1.23, 14.77, 39.07], [2.9, 14.77, 37.33], [2.07, 1.24, 37.33], [1.23, 14.77, 35.73], [2.89, 14.77, 34.09], [2.07, 1.24, 34.09], [1.23, 14.77, 32.49], [2.89, 14.78, 30.77], [2.06, 1.24, 30.78], [1.11, 14.86, 29.25], [2.9, 2.75, 40.58], [2.07, 4.25, 40.58], [1.23, 2.75, 39.07], [2.9, 2.75, 37.33], [2.07, 4.25, 37.33], [1.23, 2.75, 35.73], [2.89, 2.75, 34.09], [2.07, 4.25, 34.09], [1.23, 2.76, 32.48], [2.88, 2.74, 30.76], [2.07, 4.25, 30.8], [1.14, 2.66, 29.27]], "relaxed_positions_A": [[1.16, 1.18, 7.42], [3.84, 3.85, 7.42], [5.0, 2.51, 8.38], [2.5, 0.01, 8.38], [3.5, 1.51, 9.27], [1.5, 3.51, 9.27], [1.07, 1.08, 10.1], [3.94, 3.93, 10.1], [2.5, 2.51, 10.98], [5.01, 0.0, 11.01], [1.08, 3.93, 11.92], [3.93, 1.08, 11.92], [3.49, 3.49, 12.66], [1.52, 1.52, 12.66], [2.5, 0.0, 13.61], [0.0, 2.5, 13.61], [0.99, 4.02, 14.56], [4.02, 0.99, 14.56], [3.57, 3.57, 15.29], [1.44, 1.44, 15.29], [0.0, 0.0, 16.23], [2.5, 2.5, 16.23], [3.57, 1.44, 17.16], [1.44, 3.57, 17.16], [0.99, 0.99, 17.89], [4.02, 4.02, 17.89], [0.0, 2.5, 18.84], [2.5, 0.0, 18.84], [3.49, 1.52, 19.79], [1.52, 3.49, 19.79], [1.07, 1.07, 20.52], [3.94, 3.94, 20.52], [2.5, 2.5, 21.45], [0.0, 0.0, 21.45], [1.05, 3.94, 22.4], [3.95, 1.07, 22.39], [3.47, 3.5, 23.14], [1.51, 1.52, 23.1], [2.44, 14.97, 24.06], [5.02, 2.5, 24.04], [0.99, 4.03, 25.04], [3.77, 1.17, 25.01], [3.52, 3.7, 25.83], [1.2, 1.51, 25.71], [4.77, 0.06, 26.6], [2.39, 2.53, 26.51], [3.35, 1.45, 27.55], [1.36, 3.46, 27.63], [1.16, 6.19, 7.42], [3.84, 8.86, 7.42], [5.0, 7.52, 8.38], [2.5, 5.02, 8.38], [3.5, 6.52, 9.27], [1.5, 8.52, 9.27], [1.07, 6.09, 10.1], [3.94, 8.94, 10.1], [2.5, 7.51, 10.98], [5.01, 5.01, 11.01], [1.08, 8.94, 11.92], [3.93, 6.09, 11.92], [3.49, 8.5, 12.66], [1.52, 6.53, 12.66], [2.5, 5.01, 13.61], [0.0, 7.51, 13.61], [0.99, 9.03, 14.56], [4.02, 5.99, 14.56], [3.57, 8.58, 15.29], [1.44, 6.44, 15.29], [0.0, 5.01, 16.23], [2.5, 7.51, 16.23], [3.57, 6.44, 17.16], [1.44, 8.58, 17.16], [0.99, 5.99, 17.89], [4.02, 9.03, 17.89], [0.0, 7.51, 18.84], [2.5, 5.01, 18.84], [3.49, 6.53, 19.79], [1.52, 8.5, 19.79], [1.07, 6.08, 20.52], [3.94, 8.95, 20.52], [2.5, 7.51, 21.45], [0.0, 5.01, 21.45], [1.07, 8.95, 22.38], [3.96, 6.08, 22.4], [3.52, 8.51, 23.08], [1.54, 6.54, 23.14], [2.51, 5.02, 24.09], [0.02, 7.55, 24.06], [1.14, 9.02, 25.0], [4.0, 6.05, 25.04], [3.73, 8.59, 25.68], [1.43, 6.44, 25.81], [4.99, 5.04, 26.71], [2.56, 7.58, 26.52], [3.59, 6.6, 27.6], [1.57, 8.64, 27.54], [1.16, 11.19, 7.42], [3.84, 13.87, 7.42], [5.0, 12.53, 8.38], [2.5, 10.03, 8.38], [3.5, 11.53, 9.27], [1.5, 13.53, 9.27], [1.07, 11.09, 10.1], [3.94, 13.95, 10.1], [2.5, 12.52, 10.98], [5.01, 10.02, 11.01], [1.08, 13.95, 11.92], [3.93, 11.1, 11.92], [3.49, 13.51, 12.66], [1.52, 11.54, 12.66], [2.5, 10.02, 13.61], [0.0, 12.52, 13.61], [0.99, 14.04, 14.56], [4.02, 11.0, 14.56], [3.57, 13.59, 15.29], [1.44, 11.45, 15.29], [0.0, 10.02, 16.23], [2.5, 12.52, 16.23], [3.57, 11.45, 17.16], [1.44, 13.59, 17.16], [0.99, 11.0, 17.89], [4.02, 14.04, 17.89], [0.0, 12.52, 18.84], [2.5, 10.02, 18.84], [3.49, 11.54, 19.79], [1.52, 13.51, 19.79], [1.07, 11.09, 20.52], [3.94, 13.96, 20.52], [2.5, 12.52, 21.45], [0.0, 10.02, 21.45], [1.08, 13.96, 22.37], [3.94, 11.08, 22.38], [3.48, 13.5, 23.14], [1.52, 11.55, 23.16], [2.59, 10.04, 24.03], [0.01, 12.53, 24.12], [0.82, 14.17, 24.95], [4.03, 11.03, 25.02], [3.44, 13.66, 25.84], [1.32, 11.68, 25.92], [0.14, 10.11, 26.63], [2.41, 12.68, 27.14], [3.52, 10.65, 27.66], [1.39, 14.29, 27.57], [0.4, 4.24, 40.67], [4.58, 5.74, 40.67], [3.74, 4.24, 39.16], [0.4, 4.24, 37.42], [4.58, 5.74, 37.42], [3.74, 4.24, 35.82], [0.39, 4.24, 34.18], [4.58, 5.74, 34.18], [3.73, 4.23, 32.56], [0.4, 4.24, 30.97], [4.57, 5.75, 30.98], [3.79, 4.25, 29.37], [0.4, 7.25, 40.67], [4.58, 8.75, 40.67], [3.74, 7.25, 39.16], [0.4, 7.24, 37.42], [4.58, 8.74, 37.42], [3.74, 7.24, 35.82], [0.39, 7.24, 34.18], [4.58, 8.75, 34.18], [3.73, 7.25, 32.56], [0.39, 7.25, 30.94], [4.57, 8.74, 31.09], [3.88, 7.32, 29.26], [2.91, 5.74, 40.67], [2.08, 7.25, 40.67], [1.24, 5.74, 39.16], [2.9, 5.74, 37.42], [2.08, 7.24, 37.42], [1.23, 5.74, 35.82], [2.9, 5.74, 34.18], [2.07, 7.24, 34.18], [1.23, 5.74, 32.56], [2.89, 5.74, 30.91], [2.08, 7.24, 30.88], [1.18, 5.75, 29.37], [0.4, 10.25, 40.67], [4.58, 11.76, 40.67], [3.74, 10.25, 39.16], [0.4, 10.25, 37.42], [4.58, 11.75, 37.42], [3.74, 10.25, 35.82], [0.39, 10.25, 34.18], [4.58, 11.75, 34.18], [3.73, 10.25, 32.56], [0.38, 10.24, 31.0], [4.56, 11.74, 30.89], [3.85, 10.08, 29.29], [2.91, 8.75, 40.67], [2.08, 10.25, 40.67], [1.24, 8.75, 39.16], [2.9, 8.75, 37.42], [2.08, 10.25, 37.42], [1.23, 8.75, 35.82], [2.9, 8.75, 34.18], [2.07, 10.25, 34.18], [1.23, 8.75, 32.57], [2.9, 8.74, 30.84], [2.07, 10.24, 30.89], [1.11, 8.74, 29.27], [0.4, 13.26, 40.67], [4.58, 14.76, 40.67], [3.74, 13.26, 39.16], [0.4, 13.25, 37.42], [4.58, 14.76, 37.42], [3.74, 13.25, 35.82], [0.39, 13.25, 34.18], [4.58, 14.76, 34.18], [3.73, 13.25, 32.53], [0.4, 13.26, 30.88], [4.58, 14.76, 30.99], [3.81, 13.36, 29.29], [2.91, 11.76, 40.67], [2.08, 13.26, 40.67], [1.24, 11.75, 39.16], [2.9, 11.75, 37.42], [2.08, 13.25, 37.42], [1.23, 11.75, 35.82], [2.9, 11.75, 34.18], [2.07, 13.25, 34.18], [1.23, 11.76, 32.54], [2.89, 11.75, 30.87], [2.08, 13.25, 30.87], [1.17, 11.63, 29.31], [0.4, 1.24, 40.67], [4.58, 2.74, 40.67], [3.74, 1.23, 39.16], [0.4, 1.23, 37.42], [4.58, 2.73, 37.42], [3.74, 1.23, 35.82], [0.39, 1.23, 34.18], [4.58, 2.74, 34.18], [3.73, 1.23, 32.56], [0.39, 1.23, 31.07], [4.57, 2.72, 30.89], [3.83, 1.2, 29.27], [2.91, 14.76, 40.67], [2.08, 1.24, 40.67], [1.24, 14.76, 39.16], [2.9, 14.76, 37.42], [2.08, 1.23, 37.42], [1.23, 14.76, 35.82], [2.9, 14.76, 34.18], [2.07, 1.23, 34.18], [1.24, 14.75, 32.55], [2.89, 14.76, 30.87], [2.06, 1.24, 30.82], [1.11, 14.91, 29.24], [2.91, 2.74, 40.67], [2.08, 4.24, 40.67], [1.24, 2.74, 39.16], [2.9, 2.73, 37.42], [2.08, 4.24, 37.42], [1.23, 2.73, 35.82], [2.9, 2.74, 34.18], [2.07, 4.24, 34.18], [1.24, 2.73, 32.55], [2.88, 2.74, 30.86], [2.07, 4.24, 30.9], [1.09, 2.63, 29.24]], "largest_force_eV_per_A": 0.053}, "notes_on_the_results": {"warnings": ["The crystals have begun to react or mix, and the values include that. These atoms have lost at least half of their shortest bonds to their own crystal, and are bonded to the other: 1 O of Zr₃GeO₈ (from Ge to Al)."]}, "run_times": ["structure search with the learned potential PET-MAD and D3 (264 atoms): 671 s on 16 vCPUs (AMD EPYC).", "r²SCAN+rVV10 potentials and edges of a bulk crystal in our DFT code (12 atoms): 9 s on 16 vCPUs (Intel Xeon).", "HSE06 band edges of a bulk crystal in our DFT code (12 atoms): 13 s on 16 vCPUs (AMD EPYC).", "r²SCAN+rVV10 relaxation of a slab in our DFT code, 7 runs (120 to 264 atoms): 122 to 2,473 s each on 16 vCPUs (Intel Xeon).", "r²SCAN+rVV10 single point of a slab in our DFT code, 7 runs (120 to 264 atoms): 99 to 474 s each on 16 vCPUs (Intel Xeon)."]}